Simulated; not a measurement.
{"subject": "a clean grain boundary", "material": "NiAl (CsCl type)", "boundary": "Σ13 (510)[001] symmetric tilt boundary", "method": "Plane-wave PAW DFT in our DFT code, at 0 K, without vibrations or spin–orbit coupling. The cell is a periodic bicrystal of 88 atoms, with two equivalent boundaries about 13 Å apart. r²SCAN relaxed its atoms (to 0.01 eV/Å, from a shaken start in place of the program's test for saddles) and its third vector, with the other two held at r²SCAN's bulk lattice. The boundary's energy is the bicrystal's excess over the perfect crystal, on the same k-points in the plane. The work of separation is the energy to part one boundary into two faces in the same repeat, so it has no plastic work and no larger reconstruction. The faces are as the cut leaves them, and may keep part of the boundary. r²SCAN relaxed the faces on a coarser mesh, and their energy is on the bicrystal's. The values in PBEsol and RPBE are single points on r²SCAN's structures, scaled evenly to each method's own bulk volume. The bicrystal's mesh has 88 k-points, a Gaussian smearing of 0.15 eV is extrapolated to none, and the smooth cutoff's middle is 480 eV in r²SCAN, 450 eV in PBEsol and 450 eV in RPBE. The search for lower electronic states was on for these energies.", "search": "Potentials only proposed the structures. 467 trials, many with annealing, varied the grains' slide and the boundary's number of atoms, in repeats of up to 2 coincidence cells, at the crystal's own composition. Most ran on the learned potential NEP89, and the learned potential PET-MAD ranked the best. The first two searches, which were independent, ended on the same energy. r²SCAN relaxed 4 candidates, and this is the lowest that ended soundly, or the simplest within 0.003 J/m² plus 0.7% of it. The cut is the weakest that the potential found among 75 flat and wavy ones, with the two weakest compared in r²SCAN.", "lab_check": "Our energies of conducting compounds' boundaries have no lab check, as we found no usable measurement.", "our_tests": "These are of samples from all our crystals. Of 62 boundaries searched again, about three times as long and from other seeds, 4 fell by 3 to 5% in energy and no other by over 1%. In 30, grains 1.7 times as thick changed the energy by 1.3% on average (at most 6.5%), and the excess volume by 0.03 Å (10% of its mean). Relaxing 13 again, with no symmetry and the program's own tolerances and test for saddles, left 12 within 0.5%, while one grain of the other transformed. On six, VASP's r²SCAN was within 3% of our DFT code's in the work of separation, and in the energy within 4%, or 0.003 J/m² for a twin of 0.02.", "doubts": ["Its work of separation is an upper bound, as a larger repeat or a further search may find a weaker cut."], "geometry": {"relation": "The upper grain is the lower one turned by 180° about the boundary's normal.", "disorientation_deg": 22.6, "lower_grain's_directions": {"x": "[001]", "y": "[1-50]"}, "r²SCAN_lattice_constants_A": [2.864, 2.864, 2.864], "in_series": ["symmetric tilt about [001], at 22.6° (the tilt angle, which is 0° on (100))"]}, "boundary_energy_J_m2": {"r²SCAN": 1.153, "PBEsol": 1.093, "RPBE": 0.951}, "work_of_separation_J_m2": {"r²SCAN": 3.69, "PBEsol": 3.83, "RPBE": 3.01}, "agreement": "The methods agree on the sign of the boundary's energy, and span 18% of r²SCAN's value. The methods agree on the sign of the work of separation, and span 22% of r²SCAN's value.", "r²SCAN_form": {"about": "A bond joins unlike atoms within 3.1 Å, so any between like atoms go uncounted. An atom is disturbed if its nearest shells, of twelve or more atoms, lie, as a root mean square, over a tenth of the shortest bond from their places in either grain. A hole's radius is the distance from its middle to the nearest nucleus. Counts are for one boundary.", "excess_volume_A3_per_A2": 0.3, "repeat_in_coincidence_cells": 1, "repeat's_area_A2": 41.8, "the_boundary's_plane_is": "a mirror", "disturbed_atoms_per_nm2": 38.3, "net_bonds_missing_per_nm2": 9.6, "bonds_cut_in_separation_per_nm2": 43.0, "shortest_distances_A": {"bicrystal": {"Al–Al": 2.54, "Al–Ni": 2.4, "Ni–Ni": 2.38}, "bulk": {"Al–Al": 2.86, "Al–Ni": 2.48, "Ni–Ni": 2.86}}, "roomiest_hole's_radius_A": {"bicrystal": 2.19, "bulk": 1.6}}, "r²SCAN_sites": {"about": "The 12 most disturbed of the boundary's unlike sites, and then the bulk's.", "columns": ["element", "height_over_the_boundary_A", "in_each_repeat", "bonds", "shortest_bond_A", "mean_bond_A", "voronoi_volume_A3"], "rows": [["Al", 0.0, 1, 8, 2.61, 2.65, 14.4], ["Al", 1.27, 2, 6, 2.41, 2.43, 12.5], ["Ni", 1.19, 2, 6, 2.4, 2.42, 12.1], ["Ni", 0.0, 1, 8, 2.6, 2.61, 14.0], ["Al", 0.0, 1, 8, 2.43, 2.44, 11.4], ["Ni", 0.0, 1, 8, 2.45, 2.46, 11.6], ["Ni", 2.07, 2, 8, 2.42, 2.53, 12.5], ["Al", 1.93, 2, 8, 2.4, 2.52, 12.5], ["Al", 1.46, 2, 8, 2.45, 2.52, 12.2], ["Ni", 1.46, 2, 8, 2.43, 2.53, 12.2], ["Ni", 2.75, 2, 8, 2.41, 2.48, 11.7], ["Al", 3.24, 2, 8, 2.43, 2.47, 11.7], ["Ni", "bulk", null, 8, 2.48, 2.48, 11.7], ["Al", "bulk", null, 8, 2.48, 2.48, 11.7]]}, "r²SCAN_other_forms": [{"repeat_in_coincidence_cells": 1, "boundary_energy_J_m2": 1.216, "excess_volume_A3_per_A2": 0.31}, {"repeat_in_coincidence_cells": 1, "boundary_energy_J_m2": 1.238, "excess_volume_A3_per_A2": 0.3}], "r²SCAN_structure": {"about": "The relaxed bicrystal, in Cartesian Å. One boundary lies at z = 12.66, and the other at about 0.", "cell": [[2.864, 0.0, 0.0], [0.0, 14.602, 0.0], [0.0, 0.0, 25.319]], "atoms": ["Al 0.00 3.16 0.00", "Al 0.00 0.21 0.00", "Ni 1.43 10.55 0.00", "Ni 1.43 7.59 0.00", "Ni 1.43 4.76 1.19", "Al 0.00 12.10 1.27", "Al 0.00 9.20 1.46", "Ni 1.43 1.84 1.46", "Al 0.00 6.53 1.93", "Ni 1.43 13.89 2.07", "Al 0.00 3.59 2.72", "Ni 1.43 10.85 2.75", "Ni 1.43 8.13 3.20", "Al 0.00 0.87 3.24", "Ni 1.43 5.38 3.73", "Al 0.00 12.65 3.83", "Al 0.00 9.78 4.40", "Ni 1.43 2.53 4.40", "Al 0.00 7.03 4.89", "Ni 1.43 14.34 4.92", "Al 0.00 4.24 5.46", "Ni 1.43 11.48 5.49", "Al 0.00 1.41 6.07", "Ni 1.43 8.68 6.10", "Ni 1.43 5.92 6.56", "Al 0.00 13.19 6.59", "Ni 1.43 3.12 7.17", "Al 0.00 10.36 7.20", "Ni 1.43 0.26 7.74", "Al 0.00 7.57 7.77", "Ni 1.43 12.08 8.25", "Al 0.00 4.82 8.26", "Al 0.00 1.95 8.83", "Ni 1.43 9.22 8.93", "Al 0.00 13.74 9.42", "Ni 1.43 6.47 9.46", "Ni 1.43 3.75 9.91", "Al 0.00 11.01 9.94", "Ni 1.43 0.72 10.59", "Al 0.00 8.07 10.72", "Al 0.00 5.41 11.20", "Ni 1.43 12.76 11.20", "Al 0.00 2.50 11.39", "Ni 1.43 9.84 11.47", "Al 0.00 11.44 12.66", "Al 0.00 14.39 12.66", "Ni 1.43 4.05 12.66", "Ni 1.43 7.02 12.66", "Ni 1.43 9.84 13.85", "Al 0.00 2.50 13.93", "Al 0.00 5.41 14.12", "Ni 1.43 12.76 14.12", "Al 0.00 8.07 14.59", "Ni 1.43 0.72 14.73", "Al 0.00 11.01 15.38", "Ni 1.43 3.75 15.41", "Ni 1.43 6.47 15.86", "Al 0.00 13.74 15.90", "Ni 1.43 9.22 16.39", "Al 0.00 1.95 16.49", "Al 0.00 4.82 17.06", "Ni 1.43 12.08 17.06", "Al 0.00 7.57 17.55", "Ni 1.43 0.26 17.58", "Al 0.00 10.36 18.12", "Ni 1.43 3.12 18.15", "Al 0.00 13.19 18.73", "Ni 1.43 5.92 18.76", "Ni 1.43 8.68 19.22", "Al 0.00 1.41 19.25", "Ni 1.43 11.48 19.83", "Al 0.00 4.24 19.86", "Ni 1.43 14.34 20.40", "Al 0.00 7.03 20.43", "Ni 1.43 2.53 20.91", "Al 0.00 9.78 20.92", "Al 0.00 12.65 21.49", "Ni 1.43 5.38 21.59", "Al 0.00 0.87 22.08", "Ni 1.43 8.13 22.12", "Ni 1.43 10.85 22.57", "Al 0.00 3.59 22.60", "Ni 1.43 13.89 23.25", "Al 0.00 6.53 23.38", "Al 0.00 9.20 23.86", "Ni 1.43 1.84 23.86", "Al 0.00 12.10 24.05", "Ni 1.43 4.76 24.13"]}, "run_times": ["search for the boundary's low forms, on the learned potential NEP89 (in LAMMPS) and the learned potential PET-MAD, 2 runs: 359 to 430 s each on 16 vCPUs (AMD EPYC, Intel Xeon).", "r²SCAN relaxation of the bulk, in our DFT code (2 atoms): 13 s on 16 vCPUs (AMD EPYC).", "r²SCAN relaxation of one form of the boundary, with single points of it and of the perfect crystal, in our DFT code, 3 runs (84 to 88 atoms): 199 to 305 s each on 16 vCPUs (AMD EPYC).", "r²SCAN relaxation of one form of the boundary, with single points of it and of the perfect crystal, in our DFT code (172 atoms): 477 s on 32 vCPUs (Intel Xeon).", "r²SCAN single points of the bicrystal and the perfect crystal, in our DFT code, 3 runs (84 to 88 atoms): 666 to 1,901 s each on 16 vCPUs (AMD EPYC, Intel Xeon).", "search for the weakest cut, on the learned potential PET-MAD (88 atoms): 52 s on 16 vCPUs (Intel Xeon).", "r²SCAN relaxation and single point of the cleaved cell, in our DFT code, 2 runs (88 atoms): 705 to 824 s each on 32 vCPUs (AMD EPYC).", "PBEsol relaxation of the bulk, in our DFT code (2 atoms): 12 s on 16 vCPUs (AMD EPYC).", "PBEsol single points of the bicrystal and the perfect crystal, in our DFT code (88 atoms): 617 s on 16 vCPUs (Intel Xeon).", "PBEsol single point of the cleaved cell, in our DFT code (88 atoms): 211 s on 32 vCPUs (AMD EPYC).", "RPBE relaxation of the bulk, in our DFT code (2 atoms): 17 s on 16 vCPUs (AMD EPYC).", "RPBE single points of the bicrystal and the perfect crystal, in our DFT code (88 atoms): 235 s on 16 vCPUs (AMD EPYC).", "RPBE single point of the cleaved cell, in our DFT code (88 atoms): 316 s on 32 vCPUs (AMD EPYC)."]}